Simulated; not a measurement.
{"formula": "Fr2CdZn3F12", "space_group": "R-3m", "property": "magnetic ground state among collinear orders", "method": {"name": "r²SCAN", "program": "dft", "known_error": "On oxides and halides that come out as metals without a U in our tests, it told rightly whether a magnet has a net moment or is an antiferromagnet in 25 of 44, and gave moments to 32 of 38 that have no magnetic order."}, "notes": ["The moments are spins alone, and a site's is that within a sphere whose radius is about 0.4 of its atom's shortest bond.", "A label such as F1 counts that element's sites, in the structure's order.", "The values with spin–orbit coupling rest on a further run, with no atom moved and the spins started along c. All the others leave it out.", "Nearly all the compounds of Fr from which the hull is built are copies of like elements' compounds, so a missing competing phase is likelier than usual.", "Without a U, r²SCAN can turn an insulating oxide or halide with moments into a metal.", "r²SCAN can give a metal moments that are too large, or that the real one lacks, and can choose the wrong order."], "caution": "Some of these results are doubtful; see the notes after them.", "values": {"magnetic_order": "ferromagnetic", "kind_of_order_is_decided_in_this_method": false, "net_moment_μB_per_formula_unit": 2.0, "magnetisation_T": 0.08, "site_moments_μB": {"Cd": 0.07, "Zn": 0.21, "F1": 0.12, "F2": 0.11}, "spin_polarisation_at_fermi_level_percent": -92, "whole_band_gap_of_the_insulating_spin_eV": 5.53, "with_spin_orbit": {"sizes_of_spin_moments_μB": {"Zn": 0.21}, "net_spin_moment_μB_per_formula_unit": 1.99}, "without_it_on_the_same_k_points": {"sizes_of_spin_moments_μB": {"Zn": 0.21}, "net_spin_moment_μB_per_formula_unit": 2.0}, "list_of_orders": [{"order": "parallel spins", "energy_meV_per_magnetic_atom": 0}, {"order": "spins opposed in none of the Zn–Zn pairs at 6.43 Å and all at 6.50 Å", "energy_meV_per_magnetic_atom": 5.3}, {"order": "spins opposed in all of the Zn–Zn pairs at 6.43 Å and none at 6.50 Å (0.2 μB on only 2/3 of the Zn)", "energy_meV_per_magnetic_atom": 17.9}, {"order": "no moments", "energy_meV_per_magnetic_atom": 34}]}, "structure": {"cell": {"a": 7.427, "c": 18.409}, "sites": [["Fr", "6c", 0, 0, 0.3833], ["Cd", "3a", 0, 0, 0], ["Zn", "9d", 0.5, 0, 0.5], ["F", "18h", 0.1278, 0.8722, 0.1786], ["F", "18h", 0.1449, 0.8551, 0.9374]], "relaxed_in": "r²SCAN", "starting_structure": "a guess, made by putting other elements into another crystal's structure, with its cell estimated from like compounds, by learned potentials and a fit to DFT's volumes"}, "ground_state": {"method": "r²SCAN", "program": "dft", "energy_above_hull_meV_per_atom": 0}, "notes_on_the_results": {"notes": ["By their coarse meshes of k-points, the list's energies can be several meV off.", "The polarisation is averaged over about 0.1 eV, and is negative since it favours the minority spin.", "The magnetic order is undecided, since the lowest states are too close to rank with confidence. One of them has opposed spins and no net moment, and the values are for another. The pairs that F bridges at over 140° are Zn–F–Zn at 3.71 Å (143°).", "This is the lowest state found from seven collinear starts. The list's distances and energies, per Zn, are from rougher runs with fewer k-points, on the structure relaxed from parallel spins. With the full k-points, and relaxed only where that promised a gain, the best other state lies 4.0 meV per Zn higher.", "The ground state's Fermi level lies about 0.6 eV below a gap of about 4.9 eV, with 2 holes between them for every 18 atoms. It is a half-metal, with its gap in the majority spin. The polarisation's average reaches an edge of that gap, so the polarisation isn't a half-metal's 100% in the other spin, and the crystal may only be near one."]}}